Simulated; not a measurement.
{"series": "Wet etching of MoO₂(OH)–OMoO₂OH by F⁻", "what_changes": "the number of explicit waters", "about": "These values are gathered from the members' own records, and the series may have further members that aren't given here. A pair of members is compared in the methods that have both. The methods disagree on it if two put it in opposite orders, each by more than any stated margin, and it's otherwise too close to tell if one is within that margin. Signs are counted likewise. A percentage is null where the mean size is within the margin. Agreement between methods doesn't show that they're right.", "quantities": [{"quantity": "the free-energy barrier at 25 °C, in kJ/mol, as the largest rise from the separate reactants, their complex or an intermediate", "methods_and_checks": ["Each cluster is a free molecule, whose name gives the bond that breaks after a dash, or as atoms 1 and 2 of its SMILES, and one step's rate isn't a film's etch rate. The functionals' values are def2-TZVPD single points by PySCF 2.15.1, in SMD water unless another continuum is named, on B3LYP-D4's structures, which a learned potential proposed, and with B3LYP-D4's vibrations. Any CCSD(T) is Psi4 1.11's DLPNO, with MP2's correction to the basis limit and ωB97M-V's solvation. The separate reactants are the cluster alone, and the etchant with its waters, each at 1 mol/L but for water, which is pure. Every method's barrier is along the path whose top is the lowest found by ωB97M-V, though it may start from a minimum beside that path, and every method's highest free energy is on that same path, which needn't be the lowest by the other methods. These calculations missed their check against measurements. ωB97M-V's barriers are 13 kJ/mol (17%) off on average for molecules in water, and order 49 of 53 clearly different pairs rightly, but its differences are about as far off as the measured ones are large. Against films' etch rates it's 27 kJ/mol (30%) off for Si, Ge and their compounds, and 44 (54%) too low for metals' oxides. It orders only 24 of 35 clear pairs of films rightly, and wrongly makes nitride faster than silica in dilute HF, and Ge slower than Si in H₂O₂.", "A metal starts with at most four neighbours here, fewer than it has in many solids, and so may react far more easily than its film. Its levels include its uptake of water, which is taken to be fast, so they aren't like for like with a nonmetal's. It can take up only the case's own few waters, which it shares with any second metal, so it may still have too few.", {"for": ["no further water molecules", "1 further water molecule"], "about": "The continuum alone hydrates a small ion too weakly, so with few waters the separate reactants lie too high, by tens of kJ/mol where there are none, and the levels above them are too low. The barrier can still be much higher, with so little water to carry a proton or hydrate the group that leaves."}], "members": [{"member": "no further water molecules", "note": "Binding first. Its record lists a doubt.", "ωB97M-V": 22.6, "PBE0-D3(BJ)": 19.2, "r²SCAN-D4": 19.5, "LC-ωPBE-D3(BJ)": 21.3, "ωB97M-V in C-PCM": 24.1}, {"member": "1 further water molecule", "note": "Binding first.", "ωB97M-V": 40.0, "PBE0-D3(BJ)": 23.8, "r²SCAN-D4": 25.6, "LC-ωPBE-D3(BJ)": 35.7, "ωB97M-V in C-PCM": 42.4}, {"member": "2 further water molecules", "note": "Binding first.", "ωB97M-V": 46.0, "PBE0-D3(BJ)": 27.8, "r²SCAN-D4": 30.5, "LC-ωPBE-D3(BJ)": 41.8, "ωB97M-V in C-PCM": 50.6}, {"member": "3 further water molecules", "note": "Binding first.", "ωB97M-V": 35.6, "PBE0-D3(BJ)": 26.1, "r²SCAN-D4": 22.8, "LC-ωPBE-D3(BJ)": 31.9, "CCSD(T)": 53.9, "ωB97M-V in C-PCM": 40.1}, {"member": "4 further water molecules", "note": "Binding first.", "ωB97M-V": 41.3, "PBE0-D3(BJ)": 27.7, "r²SCAN-D4": 28.5, "LC-ωPBE-D3(BJ)": 40.0, "ωB97M-V in C-PCM": 48.6}, {"member": "6 further water molecules", "note": "Binding first. Its record lists a doubt.", "ωB97M-V": 43.0, "PBE0-D3(BJ)": 30.4, "r²SCAN-D4": 30.7, "LC-ωPBE-D3(BJ)": 37.5, "ωB97M-V in C-PCM": 58.3}], "agreement": {"margin": 4.0, "all methods": {"on_each_member's_sign": {"agree": 6, "disagree": 0}, "on_each_pair's_order": {"agree": 5, "disagree": 1, "too_close_to_tell": 9}}, "PBE0-D3(BJ) against ωB97M-V": {"on_each_member's_sign": {"agree": 6, "disagree": 0}, "on_each_pair's_order": {"agree": 6, "disagree": 0, "too_close_to_tell": 9}, "mean_difference": -12.2, "mean_absolute_difference_as_percent_of_the_mean_size": 32.2, "mean_absolute_difference_in_changes_between_members_as_percent_of_their_mean_size": 67.7}, "r²SCAN-D4 against ωB97M-V": {"on_each_member's_sign": {"agree": 6, "disagree": 0}, "on_each_pair's_order": {"agree": 8, "disagree": 0, "too_close_to_tell": 7}, "mean_difference": -11.8, "mean_absolute_difference_as_percent_of_the_mean_size": 31.0, "mean_absolute_difference_in_changes_between_members_as_percent_of_their_mean_size": 48.6}, "LC-ωPBE-D3(BJ) against ωB97M-V": {"on_each_member's_sign": {"agree": 6, "disagree": 0}, "on_each_pair's_order": {"agree": 9, "disagree": 0, "too_close_to_tell": 6}, "mean_difference": -3.38, "mean_absolute_difference_as_percent_of_the_mean_size": 8.9, "mean_absolute_difference_in_changes_between_members_as_percent_of_their_mean_size": 21.7}, "ωB97M-V in C-PCM against ωB97M-V": {"on_each_member's_sign": {"agree": 6, "disagree": 0}, "on_each_pair's_order": {"agree": 9, "disagree": 0, "too_close_to_tell": 6}, "mean_difference": 5.93, "mean_absolute_difference_as_percent_of_the_mean_size": 15.6, "mean_absolute_difference_in_changes_between_members_as_percent_of_their_mean_size": 59.6}}}, {"quantity": "the path's highest free energy above the separate reactants at 25 °C, in kJ/mol", "methods_and_checks": ["Each cluster is a free molecule, whose name gives the bond that breaks after a dash, or as atoms 1 and 2 of its SMILES, and one step's rate isn't a film's etch rate. The functionals' values are def2-TZVPD single points by PySCF 2.15.1, in SMD water unless another continuum is named, on B3LYP-D4's structures, which a learned potential proposed, and with B3LYP-D4's vibrations. Any CCSD(T) is Psi4 1.11's DLPNO, with MP2's correction to the basis limit and ωB97M-V's solvation. The separate reactants are the cluster alone, and the etchant with its waters, each at 1 mol/L but for water, which is pure. Every method's barrier is along the path whose top is the lowest found by ωB97M-V, though it may start from a minimum beside that path, and every method's highest free energy is on that same path, which needn't be the lowest by the other methods. These calculations missed their check against measurements. ωB97M-V's barriers are 13 kJ/mol (17%) off on average for molecules in water, and order 49 of 53 clearly different pairs rightly, but its differences are about as far off as the measured ones are large. Against films' etch rates it's 27 kJ/mol (30%) off for Si, Ge and their compounds, and 44 (54%) too low for metals' oxides. It orders only 24 of 35 clear pairs of films rightly, and wrongly makes nitride faster than silica in dilute HF, and Ge slower than Si in H₂O₂.", "A metal starts with at most four neighbours here, fewer than it has in many solids, and so may react far more easily than its film. Its levels include its uptake of water, which is taken to be fast, so they aren't like for like with a nonmetal's. It can take up only the case's own few waters, which it shares with any second metal, so it may still have too few.", {"for": ["no further water molecules", "1 further water molecule"], "about": "The continuum alone hydrates a small ion too weakly, so with few waters the separate reactants lie too high, by tens of kJ/mol where there are none, and the levels above them are too low. The barrier can still be much higher, with so little water to carry a proton or hydrate the group that leaves."}], "members": [{"member": "no further water molecules", "ωB97M-V": -72.9, "PBE0-D3(BJ)": -77.6, "r²SCAN-D4": -95.5, "LC-ωPBE-D3(BJ)": -66.4, "ωB97M-V in C-PCM": -96.2}, {"member": "1 further water molecule", "ωB97M-V": -40.4, "PBE0-D3(BJ)": -47.4, "r²SCAN-D4": -65.8, "LC-ωPBE-D3(BJ)": -35.3, "ωB97M-V in C-PCM": -67.2}, {"member": "2 further water molecules", "ωB97M-V": -16.6, "PBE0-D3(BJ)": -28.8, "r²SCAN-D4": -41.3, "LC-ωPBE-D3(BJ)": -14.4, "ωB97M-V in C-PCM": -45.1}, {"member": "3 further water molecules", "ωB97M-V": -6.9, "PBE0-D3(BJ)": -18.5, "r²SCAN-D4": -31.4, "LC-ωPBE-D3(BJ)": -2.5, "CCSD(T)": 1.6, "ωB97M-V in C-PCM": -29.8}, {"member": "4 further water molecules", "ωB97M-V": 6.2, "PBE0-D3(BJ)": -5.2, "r²SCAN-D4": -21.1, "LC-ωPBE-D3(BJ)": 10.0, "ωB97M-V in C-PCM": -24.1}, {"member": "6 further water molecules", "ωB97M-V": 1.6, "PBE0-D3(BJ)": -16.9, "r²SCAN-D4": -25.8, "LC-ωPBE-D3(BJ)": 2.0, "ωB97M-V in C-PCM": -29.4}], "agreement": {"margin": 4.0, "all methods": {"on_each_member's_sign": {"agree": 3, "disagree": 1, "too_close_to_tell": 2}, "on_each_pair's_order": {"agree": 14, "disagree": 0, "too_close_to_tell": 1}}, "PBE0-D3(BJ) against ωB97M-V": {"on_each_member's_sign": {"agree": 4, "disagree": 1, "too_close_to_tell": 1}, "on_each_pair's_order": {"agree": 14, "disagree": 0, "too_close_to_tell": 1}, "mean_difference": -10.9, "mean_absolute_difference_as_percent_of_the_mean_size": 45.2, "mean_absolute_difference_in_changes_between_members_as_percent_of_their_mean_size": 16.0}, "r²SCAN-D4 against ωB97M-V": {"on_each_member's_sign": {"agree": 4, "disagree": 1, "too_close_to_tell": 1}, "on_each_pair's_order": {"agree": 15, "disagree": 0}, "mean_difference": -25.3, "mean_absolute_difference_as_percent_of_the_mean_size": 105.0, "mean_absolute_difference_in_changes_between_members_as_percent_of_their_mean_size": 6.2}, "LC-ωPBE-D3(BJ) against ωB97M-V": {"on_each_member's_sign": {"agree": 4, "disagree": 0, "too_close_to_tell": 2}, "on_each_pair's_order": {"agree": 15, "disagree": 0}, "mean_difference": 3.73, "mean_absolute_difference_as_percent_of_the_mean_size": 15.5, "mean_absolute_difference_in_changes_between_members_as_percent_of_their_mean_size": 7.5}, "ωB97M-V in C-PCM against ωB97M-V": {"on_each_member's_sign": {"agree": 4, "disagree": 1, "too_close_to_tell": 1}, "on_each_pair's_order": {"agree": 14, "disagree": 0, "too_close_to_tell": 1}, "mean_difference": -27.1, "mean_absolute_difference_as_percent_of_the_mean_size": 112.6, "mean_absolute_difference_in_changes_between_members_as_percent_of_their_mean_size": 11.9}}}]}